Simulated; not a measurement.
{"formula": "Ca3Ga2Al3", "space_group": "P6_3/mmc", "property": "orbital make-up of the electronic states", "method": {"name": "r²SCAN, with Löwdin's projections of the states", "program": "our DFT code", "known_error": "In our tests on 61 crystals, our DFT code and VASP agreed within 0.05 eV on a centre and 1 point on a share nine times in ten, but another choice of orbitals often changes a share by 10 to 60% of itself, and typically moves a centre by 0.1 eV, or by 0.3 for an early metal's d and 0.7 for a metal's p."}, "notes": ["Our DFT code projects the states on free atoms' orbitals, made orthogonal by Löwdin's method, and our own script averages over energy, so counts and shares are approximate.", "A shell's centre is the mean energy of the middle 80% of its filled states, over all its element's atoms, and its marks are the means around their 10% and 90% points. Its count includes its share of the bonds, so a formally empty shell has one too.", "Energies are from the Fermi level, and states are counted down to −17 eV. A shell may have gaps between its marks, so its centre is a mean and needn't be a level. Weight in a distant band can pull a mark far out, and the centre too.", "Densities of states are of both spins, and are converged to about 5%, except beside narrow peaks and in dips. Those at the Fermi level are averaged over about 0.1 eV, so beside a steep edge they take in its tail.", "The rest of the states lies in shells that aren't named, such as most elements' outer s, or in no orbital, as between the atoms. Most metals' empty p shells aren't projected on, so their neighbours' counts and shares take in part of that weight.", "The empty d shell of Ca is projected on for the shares, and not for the counts.", "The d shell of Ca is wide enough to take in part of the neighbours' states, so its weight at the Fermi level can be too high."], "values": {"filled_shells": {"Ga 4s": {"electrons_per_atom": 1.4, "centre_eV": -5.81, "lower_mark_eV": -8.8, "upper_mark_eV": -2.3}, "Ga 4p": {"electrons_per_atom": 2.9, "centre_eV": -2.02, "lower_mark_eV": -4.9, "upper_mark_eV": -0.5}, "Al 3p": {"electrons_per_atom": 2.5, "centre_eV": -3.13, "lower_mark_eV": -7.2, "upper_mark_eV": -0.7}}, "states_at_the_fermi_level_per_eV_per_atom": 0.34, "mean_states_per_eV_per_atom_in_ranges_from_the_fermi_level": {"−1.5 to 0 eV": 0.49, "−0.3 to 0 eV": 0.4, "0 to 0.3 eV": 0.32, "0 to 1.5 eV": 0.39}, "shares_at_the_fermi_level_percent": {"Ca 3d": 32, "Ga 4p": 30, "Al 3p": 26, "Ga 4s": 3, "the rest": 9}, "states_at_the_fermi_level_per_eV_per_atom_of_its_element": {"Ca 3d": 0.3, "Ga 4s": 0.039, "Ga 4p": 0.42, "Al 3p": 0.24}}, "structure": {"cell": {"a": 5.51, "c": 13.756}, "sites": [["Ca", "2a", 0, 0, 0], ["Ca", "4f", "1/3", "2/3", 0.1231], ["Ga", "4f", "1/3", "2/3", 0.5958], ["Al", "6h", 0.8365, 0.673, 0.25]], "relaxed_in": "r²SCAN", "starting_structure": "a guess, made by putting other elements into another crystal's structure, and relaxing or resizing it with learned potentials"}, "ground_state": {"method": "r²SCAN", "program": "our DFT code", "energy_above_hull_meV_per_atom": 6, "magnetic_order": "none"}, "notes_on_the_results": {"notes": ["Within 1.5 eV of the Fermi level the density of states, per eV and atom and averaged over about 0.1 eV, is highest (0.72) at −1.45 eV. It stays above half of that from −1.73 to −0.83 eV, which reaches beyond those 1.5 eV. Within 1.5 eV of the Fermi level it is lowest (0.28) at +0.35 eV."]}, "run_times": {"this_property": ["Our DFT code, r²SCAN single point with density of states, 2 runs (16 atoms, 192 k-points, 980-point k-mesh for the density of states): 17 s each on 16 vCPUs (AMD EPYC).", "Of these, the runs added for the analysis of the shells (methods run: r²SCAN) used 4.5 vCPU-minutes.", "Of these, the runs added for the analysis of the Fermi level (methods run: r²SCAN) used 4.5 vCPU-minutes.", "A calculation may also rest on runs that weren't added for it."]}}